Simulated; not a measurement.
{"formula": "SrIrO4", "space_group": "Pbcm", "property": "a calculation that gave no result", "of": {"calculation": "the phonons' Boltzmann equation", "settings": {"functional": "r2SCAN", "temperature": 300, "grain": 100}}, "method": {"name": "the phonons' Boltzmann equation, for the crystal as relaxed in r²SCAN", "program": "dft"}, "notes": ["The remaining notes are on the crystal's structure and ground state.", "A non-collinear magnetic order, of which none was calculated, may be lower.", "The ground state's band edges weren't searched for again with spin–orbit coupling, so its gap with that may be too wide. The ground state's two gaps alone don't show whether spin–orbit coupling has inverted the bands.", "Without a U, r²SCAN can turn an insulating oxide or halide with moments into a metal.", "The magnetic orders were compared without spin–orbit coupling, which is strong on Ir, and can change which is lowest.", "r²SCAN can give a metal moments that are too large, or that the real one lacks, and can choose the wrong order."], "caution": "The crystal's structure or ground state is in some doubt; see the notes after the results.", "structure": {"cell": {"a": 5.573, "b": 7.346, "c": 7.357}, "sites": [["Sr", "4d", 0.4783, 0.1868, 0.25], ["Ir", "4a", 0, 0, 0], ["O", "4c", 0.1391, 0.25, 0], ["O", "4d", 0.1157, 0.5266, 0.25], ["O", "8e", 0.3032, 0.5806, 0.5684]], "relaxed_in": "r²SCAN", "starting_structure": "a guess, made by putting other elements into another crystal's structure, and relaxing or resizing it with learned potentials"}, "ground_state": {"method": "r²SCAN", "program": "dft", "energy_above_hull_meV_per_atom": 13, "magnetic_order": "antiferromagnetic"}, "notes_on_the_results": {"notes": ["The conductivity isn't settled, since in 2 of the first 2 pairs of displaced supercells the electrons settled with other magnetic moments than the crystal's at rest. The supercells have other k-points and another smearing than the ground state, which can change a metal's moments too.", "The remaining notes are on the crystal's structure and ground state.", "Against the structure on which the magnetic orders were first compared, the lowest one's relaxation strains the crystal by up to 1.5%."]}, "run_times": {"this_calculation": ["Drawing of randomly displaced supercells: 3 s on 4 vCPUs (AMD EPYC).", "r²SCAN single point, 2 runs (240 atoms, 12 k-points, spin-polarised): 11 to 15 min each on 32 vCPUs (AMD EPYC).", "r²SCAN single point, 2 runs (144 atoms, 18 k-points, spin-polarised): 6.3 to 7.3 min each on 16 vCPUs (AMD EPYC).", "Together these used 17 vCPU-hours."]}}